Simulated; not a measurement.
{"series": "Diffusion of Ta along interfaces of Rh (fcc)", "what_changes": "the liner or cap", "about": "These values are gathered from the members' own records, and the series may have further members that aren't given here. A pair of members is compared in the methods that have both. The methods disagree on it if two put it in opposite orders, each by more than any stated margin, and it's otherwise too close to tell if one is within that margin. Signs are counted likewise. A percentage is null where the mean size is within the margin. Agreement between methods doesn't show that they're right.", "quantities": [{"quantity": "activation energy in the easiest direction, in eV", "methods_and_checks": ["r²SCAN forms and saddles in the DFT code, from a learned potential's search, with the other methods as single points on those structures, scaled to their own lattices. They're at 0 K, with one defect in a small periodic cell. Each activation energy counts from the lowest state in its own cell, so an interface that binds the mover can have a higher one than the crystal and still carry more. H, B, C, N and O were made to travel only as interstitials. Guests weren't tried inside the liner or cap. This sort missed its lab check, of activation energies along wires' interfaces. Differences between liners or caps were off by 0.39 eV, or 128% of their measured size. Real liners and caps are often amorphous, and ours are crystals."], "members": [{"member": "coincidence interface of Rh(111) with N-terminated TiN(111)", "r²SCAN": 2.74, "PBEsol": 3.12, "RPBE": 2.49}, {"member": "coincidence interface of Rh(111) with O-terminated α-quartz SiO2(0001)", "note": "For Ta as an interstitial, or on a site beside an interstitial Rh atom, at the interface: the host can rebuild around it into a structure that is 0.13 eV lower in r²SCAN, at the relaxations' settings. That was set aside, so its forms here are only metastable, and a route through rebuilt ones might have a lower top.", "r²SCAN": 3.43, "PBEsol": 3.51, "RPBE": 3.55}, {"member": "coincidence interface of Rh(111) with Si-terminated 3C-SiC(111)", "r²SCAN": 3.27, "PBEsol": 3.62, "RPBE": 3.06}, {"member": "coincidence interface of Rh(111) with Ta-terminated WC-type TaN(0001)", "r²SCAN": 3.25, "PBEsol": 3.57, "RPBE": 3.03}, {"member": "coincidence interface of Rh(111) with Ti-terminated TiN(111)", "note": "For Ta in place of Rh, with one Rh vacancy, at the interface: the host can rebuild around it into a structure that is 0.64 eV lower in r²SCAN, at the relaxations' settings. That was set aside, so its forms here are only metastable, and a route through rebuilt ones might have a lower top.", "r²SCAN": 3.28, "PBEsol": 3.55, "RPBE": 3.06}, {"member": "coincidence interface of Rh(111) with β-Si3N4(0001)", "r²SCAN": 3.06, "PBEsol": 3.16, "RPBE": 2.93}], "agreement": {"margin": 0.05, "all methods": {"on_each_member's_sign": {"agree": 6, "disagree": 0}, "on_each_pair's_order": {"agree": 8, "disagree": 2, "too_close_to_tell": 5}}, "PBEsol against r²SCAN": {"on_each_member's_sign": {"agree": 6, "disagree": 0}, "on_each_pair's_order": {"agree": 8, "disagree": 2, "too_close_to_tell": 5}, "mean_difference": 0.25, "mean_absolute_difference_as_percent_of_the_mean_size": 7.9, "mean_absolute_difference_in_changes_between_members_as_percent_of_their_mean_size": 55.7}, "RPBE against r²SCAN": {"on_each_member's_sign": {"agree": 6, "disagree": 0}, "on_each_pair's_order": {"agree": 12, "disagree": 0, "too_close_to_tell": 3}, "mean_difference": -0.152, "mean_absolute_difference_as_percent_of_the_mean_size": 6.0, "mean_absolute_difference_in_changes_between_members_as_percent_of_their_mean_size": 51.6}}}, {"quantity": "segregation energy of the lowest state, in eV (negative where it's bound)", "methods_and_checks": ["r²SCAN forms and saddles in the DFT code, from a learned potential's search, with the other methods as single points on those structures, scaled to their own lattices. They're at 0 K, with one defect in a small periodic cell. Each activation energy counts from the lowest state in its own cell, so an interface that binds the mover can have a higher one than the crystal and still carry more. H, B, C, N and O were made to travel only as interstitials. Guests weren't tried inside the liner or cap. This sort missed its lab check, of activation energies along wires' interfaces. Differences between liners or caps were off by 0.39 eV, or 128% of their measured size. Real liners and caps are often amorphous, and ours are crystals."], "members": [{"member": "coincidence interface of Rh(111) with N-terminated TiN(111)", "r²SCAN": -0.95, "PBEsol": -1.19, "RPBE": -0.93}, {"member": "coincidence interface of Rh(111) with O-terminated α-quartz SiO2(0001)", "note": "For Ta as an interstitial, or on a site beside an interstitial Rh atom, at the interface: the host can rebuild around it into a structure that is 0.13 eV lower in r²SCAN, at the relaxations' settings. That was set aside, so its forms here are only metastable, and a route through rebuilt ones might have a lower top.", "r²SCAN": -2.46, "PBEsol": -2.27, "RPBE": -2.55}, {"member": "coincidence interface of Rh(111) with Si-terminated 3C-SiC(111)", "r²SCAN": -0.11, "PBEsol": -0.12, "RPBE": -0.12}, {"member": "coincidence interface of Rh(111) with Ta-terminated WC-type TaN(0001)", "r²SCAN": 0.2, "PBEsol": 0.14, "RPBE": 0.15}, {"member": "coincidence interface of Rh(111) with Ti-terminated TiN(111)", "note": "For Ta in place of Rh, with one Rh vacancy, at the interface: the host can rebuild around it into a structure that is 0.64 eV lower in r²SCAN, at the relaxations' settings. That was set aside, so its forms here are only metastable, and a route through rebuilt ones might have a lower top.", "r²SCAN": 0.2, "PBEsol": 0.12, "RPBE": 0.15}, {"member": "coincidence interface of Rh(111) with β-Si3N4(0001)", "r²SCAN": -0.55, "PBEsol": -0.54, "RPBE": -0.54}], "agreement": {"margin": 0.05, "all methods": {"on_each_member's_sign": {"agree": 6, "disagree": 0}, "on_each_pair's_order": {"agree": 14, "disagree": 0, "too_close_to_tell": 1}}, "PBEsol against r²SCAN": {"on_each_member's_sign": {"agree": 6, "disagree": 0}, "on_each_pair's_order": {"agree": 14, "disagree": 0, "too_close_to_tell": 1}, "mean_difference": -0.0317, "mean_absolute_difference_as_percent_of_the_mean_size": 13.2, "mean_absolute_difference_in_changes_between_members_as_percent_of_their_mean_size": 14.4}, "RPBE against r²SCAN": {"on_each_member's_sign": {"agree": 6, "disagree": 0}, "on_each_pair's_order": {"agree": 14, "disagree": 0, "too_close_to_tell": 1}, "mean_difference": -0.0283, "mean_absolute_difference_as_percent_of_the_mean_size": 5.1, "mean_absolute_difference_in_changes_between_members_as_percent_of_their_mean_size": 4.5}}}, {"quantity": "activation energy in the easiest direction less the perfect crystal's, in eV", "methods_and_checks": ["r²SCAN forms and saddles in the DFT code, from a learned potential's search, with the other methods as single points on those structures, scaled to their own lattices. They're at 0 K, with one defect in a small periodic cell. Each activation energy counts from the lowest state in its own cell, so an interface that binds the mover can have a higher one than the crystal and still carry more. H, B, C, N and O were made to travel only as interstitials. Guests weren't tried inside the liner or cap. This sort missed its lab check, of activation energies along wires' interfaces. Differences between liners or caps were off by 0.39 eV, or 128% of their measured size. Real liners and caps are often amorphous, and ours are crystals."], "members": [{"member": "coincidence interface of Rh(111) with N-terminated TiN(111)", "r²SCAN": -0.97, "PBEsol": -0.93, "RPBE": -0.96}, {"member": "coincidence interface of Rh(111) with O-terminated α-quartz SiO2(0001)", "note": "For Ta as an interstitial, or on a site beside an interstitial Rh atom, at the interface: the host can rebuild around it into a structure that is 0.13 eV lower in r²SCAN, at the relaxations' settings. That was set aside, so its forms here are only metastable, and a route through rebuilt ones might have a lower top.", "r²SCAN": -0.28, "PBEsol": -0.54, "RPBE": 0.1}, {"member": "coincidence interface of Rh(111) with Si-terminated 3C-SiC(111)", "r²SCAN": -0.44, "PBEsol": -0.44, "RPBE": -0.39}, {"member": "coincidence interface of Rh(111) with Ta-terminated WC-type TaN(0001)", "r²SCAN": -0.46, "PBEsol": -0.48, "RPBE": -0.42}, {"member": "coincidence interface of Rh(111) with Ti-terminated TiN(111)", "note": "For Ta in place of Rh, with one Rh vacancy, at the interface: the host can rebuild around it into a structure that is 0.64 eV lower in r²SCAN, at the relaxations' settings. That was set aside, so its forms here are only metastable, and a route through rebuilt ones might have a lower top.", "r²SCAN": -0.43, "PBEsol": -0.51, "RPBE": -0.39}, {"member": "coincidence interface of Rh(111) with β-Si3N4(0001)", "r²SCAN": -0.65, "PBEsol": -0.89, "RPBE": -0.52}], "agreement": {"margin": 0.05, "all methods": {"on_each_member's_sign": {"agree": 5, "disagree": 1}, "on_each_pair's_order": {"agree": 8, "disagree": 2, "too_close_to_tell": 5}}, "PBEsol against r²SCAN": {"on_each_member's_sign": {"agree": 6, "disagree": 0}, "on_each_pair's_order": {"agree": 8, "disagree": 2, "too_close_to_tell": 5}, "mean_difference": -0.0933, "mean_absolute_difference_as_percent_of_the_mean_size": 19.8, "mean_absolute_difference_in_changes_between_members_as_percent_of_their_mean_size": 55.2}, "RPBE against r²SCAN": {"on_each_member's_sign": {"agree": 5, "disagree": 1}, "on_each_pair's_order": {"agree": 12, "disagree": 0, "too_close_to_tell": 3}, "mean_difference": 0.108, "mean_absolute_difference_as_percent_of_the_mean_size": 20.1, "mean_absolute_difference_in_changes_between_members_as_percent_of_their_mean_size": 51.6}}}, {"quantity": "activation energy of that mover's dilute flux in the easiest direction less the perfect crystal's, in eV (with the segregation energy counted)", "methods_and_checks": ["r²SCAN forms and saddles in the DFT code, from a learned potential's search, with the other methods as single points on those structures, scaled to their own lattices. They're at 0 K, with one defect in a small periodic cell. Each activation energy counts from the lowest state in its own cell, so an interface that binds the mover can have a higher one than the crystal and still carry more. H, B, C, N and O were made to travel only as interstitials. Guests weren't tried inside the liner or cap. This sort missed its lab check, of activation energies along wires' interfaces. Differences between liners or caps were off by 0.39 eV, or 128% of their measured size. Real liners and caps are often amorphous, and ours are crystals."], "members": [{"member": "coincidence interface of Rh(111) with N-terminated TiN(111)", "r²SCAN": -1.93, "PBEsol": -2.12, "RPBE": -1.89}, {"member": "coincidence interface of Rh(111) with O-terminated α-quartz SiO2(0001)", "note": "For Ta as an interstitial, or on a site beside an interstitial Rh atom, at the interface: the host can rebuild around it into a structure that is 0.13 eV lower in r²SCAN, at the relaxations' settings. That was set aside, so its forms here are only metastable, and a route through rebuilt ones might have a lower top.", "r²SCAN": -2.75, "PBEsol": -2.82, "RPBE": -2.45}, {"member": "coincidence interface of Rh(111) with Si-terminated 3C-SiC(111)", "r²SCAN": -0.55, "PBEsol": -0.56, "RPBE": -0.51}, {"member": "coincidence interface of Rh(111) with Ta-terminated WC-type TaN(0001)", "r²SCAN": -0.26, "PBEsol": -0.34, "RPBE": -0.27}, {"member": "coincidence interface of Rh(111) with Ti-terminated TiN(111)", "note": "For Ta in place of Rh, with one Rh vacancy, at the interface: the host can rebuild around it into a structure that is 0.64 eV lower in r²SCAN, at the relaxations' settings. That was set aside, so its forms here are only metastable, and a route through rebuilt ones might have a lower top.", "r²SCAN": -0.22, "PBEsol": -0.39, "RPBE": -0.24}, {"member": "coincidence interface of Rh(111) with β-Si3N4(0001)", "r²SCAN": -1.2, "PBEsol": -1.43, "RPBE": -1.07}], "agreement": {"margin": 0.05, "all methods": {"on_each_member's_sign": {"agree": 6, "disagree": 0}, "on_each_pair's_order": {"agree": 14, "disagree": 0, "too_close_to_tell": 1}}, "PBEsol against r²SCAN": {"on_each_member's_sign": {"agree": 6, "disagree": 0}, "on_each_pair's_order": {"agree": 14, "disagree": 0, "too_close_to_tell": 1}, "mean_difference": -0.125, "mean_absolute_difference_as_percent_of_the_mean_size": 10.9, "mean_absolute_difference_in_changes_between_members_as_percent_of_their_mean_size": 8.5}, "RPBE against r²SCAN": {"on_each_member's_sign": {"agree": 6, "disagree": 0}, "on_each_pair's_order": {"agree": 14, "disagree": 0, "too_close_to_tell": 1}, "mean_difference": 0.08, "mean_absolute_difference_as_percent_of_the_mean_size": 7.8, "mean_absolute_difference_in_changes_between_members_as_percent_of_their_mean_size": 11.0}}}]}